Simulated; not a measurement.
{"property": "how strain changes a point defect's energies", "host": "silicon", "formula": "Si", "defect": "Sb on a site of Si paired with an interstitial Cl", "symbol": "Sb_Si–Cl_i", "method": "Plane-wave PAW DFT, in a supercell of 256 sites with one k-point away from Γ, Gaussian smearing of 0.01 eV and no symmetry, at 0 K and without vibrations, dispersion or spin–orbit coupling. Each charge starts from its own lowest site, structure and spin, which a search of many sites, rebonded shapes and random moves had found in r²SCAN and HSE06, without strain and with an older build. Other low shapes or spins were tried again here, and any that came lower was taken. HSE06 relaxed the atoms to 0.005 eV/Å without strain, and to 0.01 at each strain of the series. DD-r²SCAN and r²SCAN each moved the atoms again, without strain. Each method has its own lattice and elastic constants, and its cutoff's middle is 390 eV in HSE06, 450 eV in DD-r²SCAN and 450 eV in r²SCAN. DD-r²SCAN is a dielectric-dependent global hybrid on r²SCAN, whose 8.5% of exact exchange is the inverse of r²SCAN's optical permittivity. G₀W₀ gives only the slope of the host's gap, on r²SCAN's orbitals and lattice and among 6×6×6 k-points, and warned that its gap or screening isn't converged. Each relaxed cell was searched for lower electronic states. A strained one starts from the unstrained structure and magnetic order, so another form may come lower under strain. Dipoles come from the stress less the perfect supercell's, averaged over the defect's own symmetry.", "known_error": "Against measurements, and as a share of their mean size, HSE06 missed the volumes of 12 dopants in Si, Ge, GaAs and diamond by 20% on average, the pressure shifts of 16 levels in Si, Ge, GaAs and InP by 19%, and the traceless dipoles of 6 defects in Si and diamond by 26%, with every clear sign right. Most of those levels' shifts are largely the band's own. No other host was checked, and so no oxide or nitride.", "definitions": "Strain and stress are positive in tension. The conventional cell's a lies along x and its b in the plane of x and y, and tensors are listed as xx, yy, zz, yz, xz and xy. The elastic dipole is minus the formation energy's slope in the strain, with the atoms' chemical potentials fixed. The relaxation volume is that energy's slope in the pressure, where 1 Å³ is 6.24 meV/GPa. It's the crystal's change of volume at a fixed number of sites. An atom's listed neighbours are only its nearest, and may leave out bonds that are over about a tenth longer. Under biaxial strain the crystal is a film on the named plane with a free face, and under uniaxial stress a bar along the named direction with free sides, both by linear elasticity. Slopes are for the printed orientation under each equivalent plane or direction. The series takes at each sign the one that lowers the energy most, as if the defect could turn.", "notes": ["By the search it can also take the charge +2, at which it wasn't strained.", "At a biaxial strain of +2% in HSE06, the charge 0 may have changed its form, as an atom moved 0.48 Å.", "At a uniaxial strain of +1% in HSE06, the charge 0 may have changed its form, as an atom moved 0.38 Å."], "host_crystal": {"space_group": "Fd-3m", "a_b_c_Å": {"HSE06": [5.439, 5.439, 5.439], "DD-r²SCAN": [5.438, 5.438, 5.438], "r²SCAN": [5.444, 5.444, 5.444]}, "volume_per_atom_Å3": {"HSE06": 20.11, "DD-r²SCAN": 20.1, "r²SCAN": 20.17}, "bulk_modulus_GPa": {"HSE06": 98, "DD-r²SCAN": 99, "r²SCAN": 97}, "elastic_constants_in_HSE06_GPa": {"C11": 169, "C12": 63, "C44": 81}, "band_gap_eV": {"HSE06": 1.14, "DD-r²SCAN": 1.13, "r²SCAN": 0.77}, "gap_under_pressure_meV_per_GPa": {"HSE06": -17.8, "DD-r²SCAN": -17.0, "r²SCAN": -17.7, "G₀W₀": -15.4}}, "states": [{"charge": 0, "net_spin_μB": 0, "structure_in_HSE06": {"point_group_within_0.04_Å": "1", "in_words": "One Cl lies between the sites, with 1 Si at 2.08 Å. One Sb lies between the sites, with 3 Si at 2.53 to 2.58 Å, 1 Cl at 2.71 Å and 3 Si at 2.95 to 3.03 Å. A site of Si, which in the perfect crystal has 4 neighbours at a mean 2.35 Å, is empty, with 3 Si at 2.66 to 2.73 Å and 1 Si at 3.10 Å from its middle. The host's other largest moves are Si by 0.75 Å, Si by 0.39 Å, Si by 0.31 Å and Si by 0.30 Å.", "nearest_atoms_Å": ["Cl -1.08 0.41 0.67", "Sb 0.97 -0.62 -0.76", "Si -1.69 1.99 1.88", "Si 1.65 1.71 -1.46", "Si 1.67 -1.35 1.57", "Si -1.36 -1.42 -1.54", "Si 2.96 0.23 -2.76", "Si 2.98 -2.65 0.10", "Si 0.12 -2.69 -2.81"]}, "elastic_dipole_eV": {"HSE06": [18.9, 16.8, 17.6, 5.0, -6.8, -5.2], "DD-r²SCAN": [19.4, 17.4, 17.9, 5.5, -6.8, -5.7], "r²SCAN": [19.0, 17.1, 17.5, 5.2, -6.6, -5.3]}, "relaxation_volume_Å3": {"HSE06": 29.0, "DD-r²SCAN": 29.5, "r²SCAN": 29.6}, "slopes_of_the_formation_energy": {"meV_per_%_of_biaxial_strain": {"(0 0 1)": {"HSE06": -226, "DD-r²SCAN": -237, "r²SCAN": -232}, "(0 1 0)": {"HSE06": -240, "DD-r²SCAN": -245, "r²SCAN": -241}, "(1 0 0)": {"HSE06": -204, "DD-r²SCAN": -211, "r²SCAN": -207}}, "meV_per_%_of_strain_under_uniaxial_stress": {"[1 1 0]": {"HSE06": -51, "DD-r²SCAN": -51, "r²SCAN": -53}, "[1 -1 0]": {"HSE06": -161, "DD-r²SCAN": -171, "r²SCAN": -165}, "[1 0 -1]": {"HSE06": -185, "DD-r²SCAN": -187, "r²SCAN": -183}, "[0 1 1]": {"HSE06": -149, "DD-r²SCAN": -157, "r²SCAN": -152}, "[1 0 1]": {"HSE06": -40, "DD-r²SCAN": -42, "r²SCAN": -43}, "[0 1 -1]": {"HSE06": -42, "DD-r²SCAN": -41, "r²SCAN": -41}}}}], "agreement_of_the_methods": "Each of the defect's volumes and slopes has 3 methods. Of the 10 that aren't close to zero, they agree on every sign, and their range is a median 3% of the largest size.", "series_in_HSE06": {"hydrostatic_pressure": {"volume_change_%": [-1.5, 0.0, 1.5], "pressure_GPa": [1.52, 0.0, -1.42], "band_gap_eV": [1.109, 1.136, 1.162], "charge_0": {"change_in_formation_energy_meV": [268, 0, -264], "mean_distance_from_Cl_to_its_1_nearest_Si_Å": [2.077, 2.078, 2.079], "mean_distance_from_Sb_to_its_3_nearest_Si_Å": [2.54, 2.549, 2.558]}}, "biaxial_strain_on_(0 0 1)_unless_another_is_named": {"strain_%": [-2.0, -1.0, 0.0, 1.0, 2.0], "stress_GPa": [-3.92, -1.9, 0.0, 1.8, 3.49], "volume_change_per_unit_strain": 1.26, "band_gap_eV": [0.89, 1.015, 1.136, 0.965, 0.799], "charge_0": {"plane": ["(1 0 0)", "(1 0 0)", null, "(0 1 0)", "(0 1 0)"], "change_in_formation_energy_meV": [389, 199, 0, -245, -499], "mean_distance_from_Cl_to_its_1_nearest_Si_Å": [2.077, 2.077, 2.078, 2.077, 2.076], "mean_distance_from_Sb_to_its_3_nearest_Si_Å": [2.535, 2.542, 2.549, 2.556, 2.563]}}, "uniaxial_stress_along_[1 1 0]_unless_another_is_named": {"strain_%": [-1.0, 0.0, 1.0], "stress_GPa": [-1.76, 0.0, 1.7], "volume_change_per_unit_strain": 0.59, "band_gap_eV": [1.027, 1.136, 1.048], "charge_0": {"direction": ["[1 0 1]", null, "[1 0 -1]"], "change_in_formation_energy_meV": [32, 0, -191], "mean_distance_from_Cl_to_its_1_nearest_Si_Å": [2.076, 2.078, 2.075], "mean_distance_from_Sb_to_its_3_nearest_Si_Å": [2.541, 2.549, 2.547]}}}, "run_times": ["r²SCAN relaxation and search for lower states of the perfect supercell, in the DFT code (256 atoms): 158 s on 16 vCPUs (AMD EPYC).", "r²SCAN relaxation, in the DFT code, 2 runs (257 atoms): 543 to 801 s each on 8 vCPUs (Intel Xeon).", "HSE06 relaxation and search for lower states of the perfect supercell, in the DFT code (256 atoms): 30 s on one H200.", "HSE06 relaxation and search for lower states, in the DFT code (257 atoms): 47 s on one H100.", "HSE06 relaxations and searches for lower states under strain of the perfect supercell, in the DFT code, 2 runs (256 atoms): 59 to 103 s each on one H100.", "HSE06 relaxations and searches for lower states under strain of the perfect supercell, in the DFT code, 3 runs (256 atoms): 56 to 110 s each on one H200.", "HSE06 relaxations and searches for lower states under strain, in the DFT code (257 atoms): 296 s on one H100.", "DD-r²SCAN relaxation and search for lower states of the perfect supercell, in the DFT code (256 atoms): 47 s on one H200.", "DD-r²SCAN relaxation and search for lower states, in the DFT code (257 atoms): 65 s on one H100.", "r²SCAN relaxation and search for lower states, in the DFT code (257 atoms): 305 s on 16 vCPUs (AMD EPYC)."]}